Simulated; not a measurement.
{"property": "wetting of a surface by a metal: the energies of its first pseudomorphic layers", "metal": "Nb", "substrate": "Ru(0001)", "series": ["Whole layers on Ru(0001), by the metal", "Whole layers of Nb, by the substrate"], "slab": "The slab was cut from the bulk crystal, and its lowest 2 atoms are held. Its cell has 8 atoms.", "method": "Plane-wave PAW DFT, with a dipole correction, a 18×18 k-mesh and 0.15 eV of Gaussian smearing, from which the energies are extrapolated to none. r²SCAN+rVV10 (cutoff 450 eV) chose the structures. PBEsol (420 eV), rev-vdW-DF2 (420 eV) and RPBE (420 eV) relaxed those again wherever they give a value, with no wider search. Each of these has its own lattice constant, with r²SCAN+rVV10's c/a. In the DFT code each final energy had a search for lower electronic states with collinear spins, which doesn't try every magnetic order. There is no spin–orbit, zero-point or thermal term, and no vibrations were calculated. The free atom is in each method's lowest state, which needn't be the real atom's.", "search": "Each layer has one atom in the face's smallest cell. It was relaxed from each deep hollow of the best stack so far. Each method then relaxed the best again from a shifted start with no symmetry, while the other places may be saddles. The buried layer began as the first, with its atom and the substrate's top one swapped. The face's smallest cell allows nothing with a longer period, such as a slightly denser or looser layer, a dislocation, a ripple, or an alloy or antiferromagnetic order within a layer, any of which could lie lower. The clean face is unreconstructed too, which favours wetting where the real one reconstructs.", "definitions": "A layer's energy is the best stack's with it less the best without it, for each atom, over the unstrained bulk metal. If the first is negative, a whole layer is lower than large islands on this bare surface, so the metal wets it in equilibrium. If it's positive, this pseudomorphic layer alone doesn't wet.", "known_errors": "This method missed our own mark against measurements. In r²SCAN+rVV10 the first layer's sign gave the observed growth in 29 of 35 pairs, and wrongly said 'wets' in 1 and 'does not wet' in 5, while guessing that metals alone are wetted gets 29. Most of the latter misses are cobalt's. Real growth needn't be in equilibrium, and no nitride or carbide was among those pairs. On twelve of their own faces, metals' layers, which should be zero, were within 0.04 eV of it (about 1% of their cohesive energies). The smallest cell can hold a layer that isn't stable. Growing a stack layer by layer can miss a lower one. ", "doubts": ["Some of these results are doubtful; see the notes after them."], "layers'_energies_over_the_bulk_metal_eV": {"layer 1": {"r²SCAN+rVV10": 0.12, "PBEsol": 0.1, "rev-vdW-DF2": 0.1, "RPBE": 0.17}, "layer 2": {"r²SCAN+rVV10": 0.31, "PBEsol": 0.29, "rev-vdW-DF2": 0.27, "RPBE": 0.28}, "layer 3": {"r²SCAN+rVV10": 0.42, "PBEsol": 0.4, "rev-vdW-DF2": 0.39, "RPBE": 0.38}}, "agreement_on_the_sign": {"layer 1": "all 4 methods agree", "layer 2": "all 4 methods agree", "layer 3": "all 4 methods agree"}, "first_layer's_change_of_the_surface_energy_J_per_m2": {"r²SCAN+rVV10": 0.31, "PBEsol": 0.25, "rev-vdW-DF2": 0.26, "RPBE": 0.42}, "first_layer's_binding_against_free_atoms_eV": {"r²SCAN+rVV10": 6.64, "PBEsol": 7.61, "rev-vdW-DF2": 7.24, "RPBE": 6.22}, "first_layer_buried_under_the_substrate's_top_layer_over_lying_on_it_eV": {"r²SCAN+rVV10": 0.01, "PBEsol": 0.04, "rev-vdW-DF2": -0.01, "RPBE": -0.08}, "free_atom's_unpaired_electrons": {"r²SCAN+rVV10": 5.0, "PBEsol": 5.0, "rev-vdW-DF2": 5.0, "RPBE": 5.0}, "bulk_metal_cohesive_energy_eV": {"r²SCAN+rVV10": 6.76, "PBEsol": 7.7, "rev-vdW-DF2": 7.34, "RPBE": 6.39}, "in_r²SCAN+rVV10": {"surface_cell_ang": [[2.697, 0.0], [1.348, 2.335]], "bulk_metal": "bcc, with a = 3.294 Å", "principal_strains_of_the_layers_percent": {"against its own bcc (110)": [0.3, -18.1], "against fcc (111) at the same volume per atom": [-8.1, -8.1]}, "clean_slab": {"work_function_eV": 5.11}, "with 1 layer": {"neighbours_beneath_from_the_first_layer_up": ["3 Ru at 2.82 Å, and straight above Ru at a depth of 4.46 Å"], "top_layer's_other_places_over_this_one_eV": {"3 Ru at 2.82 Å": 0.03}, "bader_charges_from_the_first_layer_up_e": [0.28], "Hirshfeld_moments_from_the_first_layer_up_muB": [0.0], "top_layer's_d_band_centre_within_-10_to_8_eV_of_the_Fermi_level_eV": 0.81, "work_function_eV": 5.27, "atoms_ang": ["Ru 0.000 0.000 2.000", "Ru 2.697 1.557 4.127", "Ru 0.000 0.000 6.241", "Ru 2.697 1.557 8.381", "Ru 0.000 0.000 10.511", "Ru 2.697 1.557 12.640", "Ru 0.000 0.000 14.753", "Ru 2.697 1.557 16.866", "Nb 4.045 2.335 19.212"]}, "with 2 layers": {"neighbours_beneath_from_the_first_layer_up": ["3 Ru at 2.85 Å, and straight above Ru at a depth of 4.49 Å", "3 Nb at 3.08 Å, and straight above Ru at a depth of 5.04 Å"], "top_layer's_other_places_over_this_one_eV": {"3 Nb at 3.08 Å": 0.04}, "bader_charges_from_the_first_layer_up_e": [0.34, -0.03], "Hirshfeld_moments_from_the_first_layer_up_muB": [0.0, 0.0], "top_layer's_d_band_centre_within_-10_to_8_eV_of_the_Fermi_level_eV": 0.9, "work_function_eV": 5.29, "atoms_ang": ["Ru 0.000 0.000 2.000", "Ru 2.697 1.557 4.127", "Ru 0.000 -0.001 6.240", "Ru 2.697 1.555 8.378", "Ru 0.000 -0.003 10.506", "Ru 2.697 1.553 12.637", "Ru 0.000 -0.005 14.746", "Ru 2.697 1.551 16.858", "Nb 4.045 2.329 19.240", "Nb 6.742 3.885 21.895"]}, "with 3 layers": {"neighbours_beneath_from_the_first_layer_up": ["1 Ru at 2.83 Å and 2 Ru at 2.86 Å, and straight above Ru at a depth of 4.50 Å", "2 Nb at 2.98 Å and 1 Nb at 3.48 Å", "1 Nb at 2.93 Å and 1 Nb at 2.94 Å"], "top_layer's_other_places_over_this_one_eV": {"1 Nb at 3.00 Å and 2 Nb at 3.13 Å": 0.04}, "bader_charges_from_the_first_layer_up_e": [0.3, 0.02, -0.02], "Hirshfeld_moments_from_the_first_layer_up_muB": [0.0, 0.0, 0.0], "top_layer's_d_band_centre_within_-10_to_8_eV_of_the_Fermi_level_eV": 0.84, "work_function_eV": 5.32, "atoms_ang": ["Ru 0.000 0.000 2.000", "Ru 2.697 1.557 4.127", "Ru 0.000 0.001 6.242", "Ru 2.697 1.558 8.380", "Ru 0.000 0.002 10.508", "Ru 2.696 1.559 12.642", "Ru 0.000 0.002 14.752", "Ru 2.688 1.562 16.860", "Nb 4.071 2.327 19.248", "Nb 7.367 3.539 21.900", "Nb 10.084 5.906 24.508"]}, "with the buried layer": {"top_atoms_ang": ["Ru 2.697 1.557 12.631", "Ru 0.000 0.000 14.738", "Nb 2.697 1.557 17.128", "Ru 4.045 2.336 19.342"]}}, "notes_on_the_results": {"doubts": ["The program questioned the state or energy of the free atom in PBEsol (fractionally_occupied_shell) and the free atom in rev-vdW-DF2 (fractionally_occupied_shell)."]}, "run_times": ["r²SCAN+rVV10 relaxation of a bulk metal in the DFT code, 2 runs (1 to 2 atoms): 10 to 12 s each on 8 vCPUs (AMD EPYC).", "r²SCAN+rVV10 relaxation of a clean slab (8 atoms): 75 s on 16 vCPUs (AMD EPYC).", "r²SCAN+rVV10 relaxation of whole layers, with the search for lower states, in the DFT code, 9 runs (9 to 11 atoms): 176 to 705 s each on 8 vCPUs (AMD EPYC).", "r²SCAN+rVV10 relaxation of whole layers from a shifted start, with no symmetry, in the DFT code, 4 runs (9 to 11 atoms): 81 to 256 s each on 8 vCPUs (AMD EPYC).", "PBEsol relaxation of a bulk metal in the DFT code, 2 runs (1 to 2 atoms): 8 s each on 8 vCPUs (AMD EPYC).", "PBEsol relaxation of a clean slab (8 atoms): 5 s on 16 vCPUs (AMD EPYC).", "PBEsol relaxation of whole layers, with the search for lower states, in the DFT code, 4 runs (9 to 11 atoms): 167 to 189 s each on 8 vCPUs (AMD EPYC).", "PBEsol relaxation of whole layers from a shifted start, with no symmetry, in the DFT code, 4 runs (9 to 11 atoms): 45 to 105 s each on 8 vCPUs (AMD EPYC).", "rev-vdW-DF2 relaxation of a bulk metal in the DFT code, 2 runs (1 to 2 atoms): 9 s each on 8 vCPUs (AMD EPYC).", "rev-vdW-DF2 relaxation of a clean slab (8 atoms): 6 s on 16 vCPUs (AMD EPYC).", "rev-vdW-DF2 relaxation of whole layers, with the search for lower states, in the DFT code, 4 runs (9 to 11 atoms): 93 to 202 s each on 8 vCPUs (AMD EPYC, Intel Xeon).", "rev-vdW-DF2 relaxation of whole layers from a shifted start, with no symmetry, in the DFT code, 4 runs (9 to 11 atoms): 54 to 122 s each on 8 vCPUs (AMD EPYC).", "RPBE relaxation of a bulk metal in the DFT code, 2 runs (1 to 2 atoms): 8 s each on 8 vCPUs (AMD EPYC).", "RPBE relaxation of a clean slab (8 atoms): 5 s on 16 vCPUs (AMD EPYC).", "RPBE relaxation of whole layers, with the search for lower states, in the DFT code, 4 runs (9 to 11 atoms): 107 to 202 s each on 8 vCPUs (AMD EPYC).", "RPBE relaxation of whole layers from a shifted start, with no symmetry, in the DFT code, 4 runs (9 to 11 atoms): 54 to 131 s each on 8 vCPUs (AMD EPYC).", "r²SCAN+rVV10 single point of a clean slab, with the search for lower states, in the DFT code (8 atoms): 68 s on 16 vCPUs (AMD EPYC).", "r²SCAN+rVV10 states of a free atom in the DFT code (1 atoms): 89 s on 8 vCPUs (AMD EPYC).", "PBEsol single point of a clean slab, with the search for lower states, in the DFT code (8 atoms): 31 s on 16 vCPUs (AMD EPYC).", "PBEsol states of a free atom in the DFT code (1 atoms): 28 s on 8 vCPUs (AMD EPYC).", "rev-vdW-DF2 single point of a clean slab, with the search for lower states, in the DFT code (8 atoms): 32 s on 16 vCPUs (AMD EPYC).", "rev-vdW-DF2 states of a free atom in the DFT code (1 atoms): 267 s on 8 vCPUs (AMD EPYC).", "RPBE single point of a clean slab, with the search for lower states, in the DFT code (8 atoms): 35 s on 16 vCPUs (AMD EPYC).", "RPBE states of a free atom in the DFT code (1 atoms): 17 s on 8 vCPUs (AMD EPYC)."]}